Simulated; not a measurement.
{"material": "Pm-3m FeNi₃(100) on Pm-3m TlCl(100)", "family": "metals on semiconductors and insulators", "design": {"substrate": "TlCl", "film": "FeNi3", "fit": 1}, "method": "One abrupt interface between two stoichiometric slabs in vacuum, at 0 K, with the film strained to the substrate. Indices are on the axes of each space group's standard setting. Each crystal was relaxed beforehand in r²SCAN+rVV10 in VASP. The learned potential PET-MAD ranked its faces and endings, and with D3 chose the arrangement, and but for magnetic metals and some other magnets set the film's thinning and inner displacements and each slab's far face, which DFT holds as they are. r²SCAN+rVV10 in our DFT code (PAW, 480 eV, dipole correction) relaxed up to 6 Å on each side of the interface, and the same atoms of each slab alone, for up to three pairs of endings. The values are those of the pair with the highest work of separation less the cost of its two cuts, which is the potential's less what the bare slabs gain in DFT. Band edges are those of the unstrained bulk crystals in HSE06, plus any spin–orbit shift, lined up by the atoms' potentials in each slab's middle, and followed to the interface along any field there. The spin–orbit shifts of TlCl are HSE06's own, on that build. They're how far the whole zone's edges move, against the mean potential, when the coupling is turned on.", "check_against_measurements": {"summary": "The barriers were compared with published measurements on 249 pairs, whatever face was measured and with a pair's two barriers related by its measured gap, and were 0.45 eV off for electrons and 0.53 for holes (root mean square), with the largest misses on wide gaps. Their differences between two substrates under one metal beat predicting none, though for electrons only narrowly without the gaps of over 5 eV, but those between two metals on one substrate didn't: they were 0.44 eV off against 0.38, though 70% of those measured at 0.2 eV or more had the right sign. The works were compared with those of 62 pairs, mostly from liquid drops on ceramics or glass and then raised by 28% (the median by which the solid metals' calculated surface energies exceed their liquids' measured surface tensions), and were 0.76 J/m² too high on average, most of all on nitrides, SiC and diamond, and their differences were worse than predicting none (1.04 against 0.54 J/m²). The dipole is unchecked. Where two metals' barriers were calculated to differ by 0.65 eV or more, the measured difference was typically a third of that, so a ranking of metals is the calculation's, and may not hold in real contacts. The 25 electron barriers that were calculated at 0.6 eV or less, with 1.5 eV or more for holes, were 0.5 eV too low on average. About a fifth of the library was added after this comparison: most of its magnets, ordered alloys and semimetals, every crystal of over 24 atoms, and those with Pr, Nd or a noble gas. Eleven electron barriers with those metals, seven of them Cr's, were then 0.77 eV off, or 0.43 without Cr on BN, which was 2.2 eV too low. Three more were stopped unfinished.", "properties": {"electron barrier": {"bar": "missed, with an error in a change of substrate of 0.63 eV, against a bar of 0.40 and 1.31 for predicting no change", "least_change_taken_as_resolved": "0.65 eV"}, "hole barrier": {"bar": "missed, with an error in a change of substrate of 0.80 eV, against a bar of 0.40 and 1.71 for predicting no change", "least_change_taken_as_resolved": "0.8 eV"}}, "failed": {"a barrier's change between two metals on one substrate": "an error of 0.44 eV, against a bar of 0.40 and 0.38 for predicting no change", "work of separation": "an error in a change of 1.04 J/m², against a bar of 0.45 and 0.54 for predicting no change"}}, "known_limit": "Against measurements of liquid metals on crystals with a gap, this method's works of separation did worse than predicting no change. They are those of ideal, clean faces, and can be many times the measured ones, above all on diamond, SiC and nitrides.", "warnings": ["Nothing tests how far the two crystals would react in time, or whether this interface could be grown. Other faces, endings or oxygen contents can give very different values."], "caution": "Some of these results are doubtful; see the notes after them.", "substrate": {"formula": "TlCl", "space_group": "Pm-3m", "lattice_lengths_A": [3.796, 3.796, 3.796], "face": "(100)", "cells_in_the_ending": 2, "outer_planes_before_relaxing": "Tl, Cl₂ at 1.9 Å", "on_the_relaxed_bare_face": "each element's outermost atom lies at a depth of 0.0 Å for Tl and 1.5 Å for Cl", "hse06_gap_eV": 2.22, "r2scan_rvv10_gap_without_spin_orbit_coupling_eV": 2.37, "spin_orbit_coupling_included": true, "bare_ionisation_energy_eV": 5.13, "bare_electron_affinity_eV": 2.91}, "film": {"formula": "FeNi3", "space_group": "Pm-3m", "lattice_lengths_A": [3.505, 3.505, 3.505], "face": "(100)", "cells_in_the_ending": 1, "outer_planes_before_relaxing": "Ni₂, FeNi at 1.8 Å", "on_the_relaxed_bare_face": "each element's outermost atom lies at a depth of 0.0 Å for Ni and 1.7 Å for Fe", "note": "The lattice lengths are the unstrained crystal's, and the bare levels the strained film's.", "bare_work_function_eV": 4.9}, "fit": "5 cells of FeNi₃(100) on 4 of TlCl(100), with [02-1] along [001], in 57.6 Å² and 120 atoms; the film is strained by −3.1% and −3.1% in the plane and +3.4% along its normal", "values": {"electron_barrier_eV": 0.71, "hole_barrier_eV": 1.51, "work_of_separation_J_per_m2": 0.69, "shortest_distance_across_A": 2.78, "interface_dipole_eV": 1.28}, "standard_errors": {}, "definitions": {"electron_barrier_eV": "The substrate's conduction edge less the Fermi level.", "hole_barrier_eV": "The Fermi level less the substrate's valence edge.", "work_of_separation_J_per_m2": "The energy to part the interface into two relaxed slabs, with the film still strained.", "shortest_distance_across_A": "The shortest distance between an atom of the substrate and one of the film.", "interface_dipole_eV": "How far joining raises the film's levels against the substrate's, from where a common vacuum level puts them."}, "search": ["the learned potential PET-MAD, with D3's dispersion, relaxed 32 placings of 2 pairs of endings, and has a work of separation of 0.65 J/m² for this one", "TlCl(100) is made neutral by a partly filled outer plane, and ends, before relaxing and in 2 cells of its face, in Tl, Cl₂ at 1.9 Å", "FeNi₃ ends, before relaxing and in one cell of its face, in Ni₂, FeNi at 1.8 Å", "the potential has no spin, and was given Cr in place of Fe", "in the search, ferromagnetic FeNi₃ kept its bulk's structure throughout"], "other_endings": ["in the same DFT with FeNi₃ ending in FeNi, Ni₂ at 1.8 Å, which ranks 0.12 J/m² behind: electron barrier 0.78 eV, hole barrier 1.44 eV, dipole +1.25 eV and work of separation 0.56 J/m², with a bare work function of 4.94 eV for FeNi₃ and Fe–Tl nearest across (its joined cell's furthest atom, of Tl, moved 0.49 Å)"], "bonding": "shortest distance across 2.78 Å (Ni–Tl, the film's atom first); contacts within 1.17 times their covalent radii and 0.7 Å of both atoms' shortest: Ni–Tl 13.9 per nm² at 2.78–2.81 Å", "structure": {"cell_A": [[0.0, 7.592, 0.0], [-7.592, 0.0, 0.0], [0.0, 0.0, 46.08]], "symbols": "Tl Cl Cl Tl Tl Cl Cl Tl Tl Cl Cl Tl Tl Cl Cl Tl Tl Cl Cl Tl Tl Cl Cl Tl Tl Cl Cl Tl Tl Cl Cl Tl Tl Cl Cl Tl Tl Cl Cl Tl Fe Ni Ni Ni Fe Ni Ni Ni Fe Ni Ni Ni Fe Ni Ni Ni Fe Ni Ni Ni Fe Ni Ni Ni Fe Ni Ni Ni Fe Ni Ni Ni Fe Ni Ni Ni Fe Ni Ni Ni Fe Ni Ni Ni Fe Ni Ni Ni Fe Ni Ni Ni Fe Ni Ni Ni Fe Ni Ni Ni Fe Ni Ni Ni Fe Ni Ni Ni Fe Ni Ni Ni Fe Ni Ni Ni Fe Ni Ni Ni", "substrate_atoms": 40, "positions_from_the_learned_potential_A": [[-7.59, 7.59, 6.53], [-1.9, 5.69, 8.02], [-5.69, 5.7, 8.02], [-0.0, 0.0, 10.24], [-7.59, 3.8, 9.71], [-1.9, 5.69, 11.92], [-5.69, 5.69, 11.92], [0.0, 0.0, 13.82], [-0.0, 3.8, 13.82], [-1.9, 5.69, 15.72], [-5.69, 5.69, 15.72], [0.0, 0.0, 17.61], [-0.0, 3.8, 17.61], [-1.89, 5.69, 19.53], [-5.69, 5.68, 19.52], [-7.58, 7.58, 21.68], [-0.0, 3.79, 21.23], [-1.92, 5.69, 23.37], [-5.68, 5.7, 23.37], [-0.0, 3.79, 24.71], [-3.79, 3.79, 6.53], [-5.7, 1.89, 8.02], [-1.89, 1.91, 8.02], [-3.8, 3.8, 10.24], [-3.8, 0.0, 9.71], [-5.69, 1.9, 11.92], [-1.9, 1.9, 11.92], [-3.8, 3.8, 13.82], [-3.8, 7.59, 13.82], [-5.69, 1.9, 15.72], [-1.9, 1.9, 15.72], [-3.8, 3.8, 17.61], [-3.8, 7.59, 17.61], [-5.7, 1.9, 19.52], [-1.89, 1.9, 19.53], [-3.8, 3.79, 21.67], [-3.79, 7.59, 21.21], [-5.67, 1.89, 23.38], [-1.9, 1.87, 23.36], [-3.79, 7.59, 24.71], [-3.78, 7.59, 39.55], [-1.51, 6.83, 39.55], [-2.27, 0.75, 37.74], [-3.02, 6.07, 37.74], [-3.78, 7.59, 35.93], [-1.51, 6.83, 35.93], [-2.27, 0.75, 34.11], [-3.02, 6.07, 34.11], [-3.78, 7.59, 32.3], [-1.51, 6.83, 32.3], [-2.27, 0.75, 30.49], [-3.02, 6.07, 30.49], [-3.78, 7.59, 28.68], [-1.51, 6.83, 28.68], [-2.27, 0.75, 26.86], [-3.02, 6.07, 26.86], [-0.75, 1.51, 39.55], [-6.06, 0.75, 39.55], [-6.82, 2.27, 37.74], [-7.58, 7.59, 37.74], [-0.75, 1.51, 35.93], [-6.06, 0.75, 35.93], [-6.82, 2.27, 34.11], [-7.58, 7.59, 34.11], [-0.75, 1.51, 32.3], [-6.06, 0.75, 32.3], [-6.82, 2.27, 30.49], [-7.58, 7.59, 30.49], [-0.75, 1.51, 28.68], [-6.06, 0.75, 28.68], [-6.82, 2.27, 26.86], [-7.58, 7.59, 26.86], [-2.27, 4.55, 39.55], [-7.58, 3.79, 39.55], [-0.75, 5.31, 37.74], [-1.51, 3.03, 37.74], [-2.27, 4.55, 35.93], [-7.58, 3.79, 35.93], [-0.75, 5.31, 34.11], [-1.51, 3.03, 34.11], [-2.27, 4.55, 32.3], [-7.58, 3.79, 32.3], [-0.75, 5.31, 30.49], [-1.51, 3.03, 30.49], [-2.27, 4.55, 28.68], [-7.58, 3.79, 28.68], [-0.75, 5.31, 26.86], [-1.51, 3.03, 26.86], [-6.82, 6.07, 39.55], [-4.54, 5.31, 39.55], [-5.3, 6.83, 37.74], [-6.06, 4.55, 37.74], [-6.82, 6.07, 35.93], [-4.54, 5.31, 35.93], [-5.3, 6.83, 34.11], [-6.06, 4.55, 34.11], [-6.82, 6.07, 32.3], [-4.54, 5.31, 32.3], [-5.3, 6.83, 30.49], [-6.06, 4.55, 30.49], [-6.82, 6.07, 28.68], [-4.54, 5.31, 28.68], [-5.3, 6.83, 26.86], [-6.06, 4.55, 26.86], [-5.3, 3.03, 39.55], [-3.02, 2.27, 39.55], [-3.78, 3.79, 37.74], [-4.54, 1.51, 37.74], [-5.3, 3.03, 35.93], [-3.02, 2.27, 35.93], [-3.78, 3.79, 34.11], [-4.54, 1.51, 34.11], [-5.3, 3.03, 32.3], [-3.02, 2.27, 32.3], [-3.78, 3.79, 30.49], [-4.54, 1.51, 30.49], [-5.3, 3.03, 28.68], [-3.02, 2.27, 28.68], [-3.78, 3.79, 26.86], [-4.54, 1.51, 26.86]], "relaxed_positions_A": [[-7.59, 7.59, 6.53], [-1.9, 5.69, 8.02], [-5.69, 5.7, 8.02], [-0.0, 0.0, 10.24], [-7.59, 3.8, 9.71], [-1.9, 5.69, 11.92], [-5.69, 5.69, 11.92], [0.0, 0.0, 13.82], [0.0, 3.8, 13.82], [-1.9, 5.69, 15.72], [-5.69, 5.69, 15.72], [0.0, 0.0, 17.61], [0.0, 3.8, 17.61], [-1.91, 5.68, 19.52], [-5.7, 5.68, 19.52], [-7.6, 7.57, 21.68], [-0.01, 3.78, 21.2], [-1.92, 5.67, 23.36], [-5.7, 5.69, 23.36], [-0.0, 3.79, 24.7], [-3.79, 3.79, 6.53], [-5.7, 1.89, 8.02], [-1.89, 1.91, 8.02], [-3.8, 3.8, 10.24], [-3.8, 0.0, 9.71], [-5.69, 1.9, 11.92], [-1.9, 1.9, 11.92], [-3.8, 3.8, 13.82], [-3.8, 7.59, 13.82], [-5.69, 1.9, 15.72], [-1.9, 1.9, 15.72], [-3.8, 3.8, 17.61], [-3.8, 7.59, 17.61], [-5.7, 1.89, 19.5], [-1.9, 1.89, 19.53], [-3.81, 3.78, 21.68], [-3.8, 7.58, 21.2], [-5.7, 1.89, 23.37], [-1.9, 1.88, 23.34], [-3.79, 7.59, 24.71], [-3.78, 7.59, 39.52], [-1.51, 6.83, 39.52], [-2.27, 0.76, 37.71], [-3.02, 6.07, 37.71], [-3.78, 7.59, 35.89], [-1.51, 6.83, 35.89], [-2.27, 0.76, 34.08], [-3.02, 6.07, 34.08], [-3.78, 7.59, 32.27], [-1.51, 6.83, 32.27], [-2.26, 0.76, 30.47], [-3.03, 6.07, 30.47], [-3.78, 7.59, 28.64], [-1.5, 6.83, 28.68], [-2.26, 0.75, 26.92], [-3.03, 6.07, 26.92], [-0.75, 1.52, 39.52], [-6.06, 0.76, 39.52], [-6.82, 2.28, 37.71], [-7.58, 7.59, 37.71], [-0.75, 1.52, 35.89], [-6.06, 0.76, 35.89], [-6.82, 2.28, 34.08], [-7.58, 7.59, 34.08], [-0.75, 1.52, 32.27], [-6.06, 0.76, 32.27], [-6.82, 2.28, 30.47], [-7.58, 7.59, 30.47], [-0.75, 1.52, 28.63], [-6.06, 0.76, 28.68], [-6.82, 2.26, 26.92], [-7.58, 7.59, 26.91], [-2.27, 4.55, 39.52], [-7.58, 3.79, 39.52], [-0.75, 5.31, 37.71], [-1.51, 3.04, 37.71], [-2.27, 4.55, 35.89], [-7.58, 3.79, 35.89], [-0.75, 5.31, 34.08], [-1.51, 3.04, 34.08], [-2.27, 4.55, 32.27], [-7.58, 3.79, 32.27], [-0.75, 5.31, 30.47], [-1.51, 3.04, 30.47], [-2.27, 4.56, 28.63], [-7.58, 3.79, 28.68], [-0.75, 5.33, 26.92], [-1.52, 3.04, 26.92], [-6.82, 6.07, 39.52], [-4.54, 5.31, 39.52], [-5.3, 6.83, 37.71], [-6.06, 4.55, 37.71], [-6.82, 6.07, 35.89], [-4.54, 5.31, 35.89], [-5.3, 6.83, 34.08], [-6.06, 4.55, 34.08], [-6.82, 6.07, 32.27], [-4.54, 5.31, 32.27], [-5.3, 6.83, 30.47], [-6.06, 4.55, 30.47], [-6.82, 6.07, 28.63], [-4.55, 5.31, 28.68], [-5.31, 6.83, 26.92], [-6.05, 4.55, 26.92], [-5.3, 3.04, 39.52], [-3.02, 2.28, 39.52], [-3.78, 3.79, 37.71], [-4.54, 1.52, 37.71], [-5.3, 3.04, 35.89], [-3.02, 2.28, 35.89], [-3.78, 3.79, 34.08], [-4.54, 1.52, 34.08], [-5.3, 3.04, 32.27], [-3.02, 2.28, 32.27], [-3.78, 3.79, 30.47], [-4.54, 1.52, 30.47], [-5.3, 3.03, 28.63], [-3.02, 2.28, 28.68], [-3.78, 3.79, 26.91], [-4.54, 1.52, 26.92]], "largest_force_eV_per_A": 0.04}, "notes_on_the_results": {"warnings": ["TlCl's bare levels, and so the dipole, are those of its partly filled plane, and may be far from a real surface's. So may the line-up, where the crystals hardly bond.", "The comparison with measurements had no search of the whole zone, and took every spin–orbit shift from r²SCAN, so it doesn't test how the edges of TlCl are found here."]}, "run_times": ["structure search with the learned potential PET-MAD and D3 (120 atoms): 143 s on 16 vCPUs (AMD EPYC).", "r²SCAN+rVV10 potentials and edges of a bulk crystal in our DFT code (2 atoms): 4 s on 16 vCPUs (AMD EPYC).", "HSE06 band edges of a bulk crystal in our DFT code (2 atoms): 4 s on 16 vCPUs (AMD EPYC).", "r²SCAN+rVV10 relaxation of a slab in our DFT code, 5 runs (40 to 120 atoms): 40 to 738 s each on 16 vCPUs (AMD EPYC, Intel Xeon).", "r²SCAN+rVV10 single point of a slab in our DFT code, 2 runs (120 atoms): 408 to 645 s each on 60 vCPUs (Intel Xeon).", "r²SCAN+rVV10 single point of a slab in our DFT code, 3 runs (40 to 80 atoms): 19 to 401 s each on 16 vCPUs (AMD EPYC, Intel Xeon).", "HSE06 band edges of TlCl, at listed points and over the zone, in our DFT code (2 atoms): 6 s on 16 vCPUs (AMD EPYC).", "HSE06 band edges of TlCl over the zone, without and with spin–orbit coupling, each started from r²SCAN, in our DFT code (2 atoms): 19 s on 16 vCPUs (Intel Xeon)."]}